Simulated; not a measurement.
{"formula": "NaY(NH2)4", "space_group": "Cc", "property": "effective masses", "method": {"name": "r²SCAN without spin–orbit coupling or phonons, as the bare bands' conductivity masses, averaged over each edge's carriers at 300 K", "program": "The DFT code and BoltzTraP2 26.3.1", "known_error": "We have no test on bands as narrow as its holes', whose masses depend strongly on the functional, and whose real carriers often hop as small polarons, while in our tests the electrons' masses of 12 semiconductors were 8% off HSE06's."}, "notes": ["A carrier's mass is the harmonic mean over directions.", "The distance to the next band is the least at one k-point, among the states within 0.1 eV of the edge.", "Coordinates of k are in the reciprocal axes of the conventional cell.", "The remaining notes are on the crystal's structure and ground state.", "The gap in r²SCAN is typically 20 to 30% too narrow, by our tests."], "structure": {"cell": {"a": 7.029, "b": 15.454, "c": 6.007, "beta": 124.49}, "sites": [["Na", "4a", 0, 0.045, 0], ["Y", "4a", 0.0184, 0.1841, 0.5012], ["N", "4a", 0.2469, 0.0733, 0.5019], ["N", "4a", 0.2649, 0.3037, 0.5194], ["N", "4a", 0.273, 0.1973, 0.9821], ["N", "4a", 0.278, 0.4203, 0.01], ["H", "4a", 0.1414, 0.3484, 0.3991], ["H", "4a", 0.1643, 0.4511, 0.8318], ["H", "4a", 0.1726, 0.3919, 0.0546], ["H", "4a", 0.2027, 0.2146, 0.0843], ["H", "4a", 0.3276, 0.283, 0.4119], ["H", "4a", 0.3583, 0.08, 0.4459], ["H", "4a", 0.349, 0.0467, 0.6901], ["H", "4a", 0.3889, 0.1499, 0.0965]], "relaxed_in": "r²SCAN", "starting_structure": "a guess, made by putting other elements into another crystal's structure, and relaxing or resizing it with learned potentials"}, "values": {"electron_mass_mₑ": 0.47, "electron_masses_by_direction_mₑ": {"along b": 0.43, "at 4° from [101]": 0.48, "at 7° from [10−1]": 0.52}, "electron_density_of_states_mass_mₑ": 0.47, "effective_density_of_conduction_states_at_300_K_per_cm3": 8e+18, "conduction_bottom_at": "Γ", "distance_to_the_next_conduction_band_eV": 1.25, "hole_mass_mₑ": 7.2, "hole_masses_by_direction_mₑ": {"at 16° from the normal to the bc plane": 4.3, "at 16° from c": 9.9, "along b": 12}, "hole_density_of_states_mass_mₑ": 8.5, "effective_density_of_valence_states_at_300_K_per_cm3": 6.2e+20, "valence_top_at": "near k = (0.4, 0.92, −0.1)", "distance_to_the_next_valence_band_eV": 0.02}, "ground_state": {"method": "r²SCAN", "program": "dft", "energy_above_hull_meV_per_atom": 0, "magnetic_order": "none"}, "run_times": {"this_property": ["r²SCAN single point with band energies, 6 runs (28 atoms, 40 k-points): from 6 s (bands at 46 k-points) to 23 s (bands at 320 k-points) on 16 vCPUs (AMD EPYC), summing to 99 s.", "r²SCAN single point with band energies (28 atoms, 40 k-points, bands at 1 k-point): 20 s on 4 vCPUs (Intel Xeon).", "BoltzTraP2, band interpolation and Boltzmann transport (28 atoms, 6 bands, 611 irreducible k-points): 30 s on 4 vCPUs (AMD EPYC).", "Together these used 30 vCPU-minutes."]}}